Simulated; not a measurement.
{"material": "Fm-3m SrSe(100) on P-3m1 SbTe(0001)", "family": "junctions of semiconductors and insulators", "design": {"substrate": "SbTe", "film": "SrSe", "fit": 1}, "method": "Our DFT code. r²SCAN+rVV10 with PAW at 480 eV and a dipole correction, on two stoichiometric slabs that meet at one interface, in vacuum. A metal's slab is about 12 Å thick, and another's about 18 to 22 Å, or less in the densest crystals. The learned potential PET-MAD, with D3, thins the strained film, relaxes each slab's far face, and searches the placings of a few stored endings. It moves a magnetic metal, and some other magnets, only as a whole, and those thin as a usual metal does. For up to three pairs of endings, DFT then relaxes up to 6 Å on each side of the interface, with the rest of the film rigid, and the same atoms of each slab alone. The values are those of the pair with the highest work of separation less the cost of its two cuts, which is the potential's less what the bare slabs gain in DFT. Band edges are the unstrained bulk crystals' in HSE06, plus spin–orbit shifts from r²SCAN in VASP where an element is as heavy as Cu (in a magnet, only with Se, Br, Te or I). They are lined up by the atoms' potentials in each slab's middle, and followed to the interface along any field there. Where a metal's carriers enter r²SCAN's own bands, they are read just behind the relaxed atoms. The crystals were relaxed once beforehand in VASP's r²SCAN+rVV10, and PET-MAD ranked their faces.", "check_against_measurements": {"summary": "The valence offsets were compared with published measurements on 103 pairs, whatever face was measured, and the conduction offsets on 40, many of them derived from measured gaps. They were 0.91 and 0.93 eV off (root mean square). Half of the valence offsets were within 0.38 eV, but 19 missed by over 1 eV, and the worst by 3.9 eV. Sorted afterwards, those with a face that is said to be made neutral by a partly filled plane, or with a warning of a field, did no better than predicting no change, and those with a gap of over 6 eV were about 1.2 eV off. The work and the dipole are unchecked. About a fifth of the library was added after this comparison: most of its magnets, ordered alloys and semimetals, every crystal of over 24 atoms, and those with Pr, Nd or a noble gas.", "properties": {"valence offset": {"bar": "missed, with a mean error in a change of 0.92 eV, against a bar of 0.35 and 1.76 for predicting no change", "least_change_taken_as_resolved": "0.95 eV"}, "conduction offset": {"bar": "missed, with a mean error in a change of 0.70 eV, against a bar of 0.35 and 1.42 for predicting no change", "least_change_taken_as_resolved": "0.95 eV"}}}, "known_limit": "Our DFT code often warns that a k-mesh, which is shifted off Γ, lacks the crystal's symmetry. For 107 bulk crystals with that warning, the HSE06 gaps were within 0.1 eV of VASP's. Its effect on the slabs is untested.", "no_result": "The band edges of bulk SbTe couldn't be calculated, so no DFT was run on the interface. The electrons did not reach self-consistency.", "run_times": ["structure search with the learned potential PET-MAD and D3 (132 atoms): 112 s on 16 vCPUs (AMD EPYC).", "r²SCAN+rVV10 potentials and edges of a bulk crystal in our DFT code, 2 runs (2 to 12 atoms): 6 to 7 s each on 16 vCPUs (AMD EPYC, Intel Xeon).", "HSE06 band edges of a bulk crystal in our DFT code, 2 runs (2 to 12 atoms): 6 to 38 s each on 16 vCPUs (AMD EPYC)."]}